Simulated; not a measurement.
{"reaction": "SiH(N(CH3)2)3 + PH3 → CH3N(CH3)Si(N(CH3)2)(PH2)N(CH3)CH3 + H2", "what": "Protolysis in the gas: the PH2 of PH3 takes the place of H on Si, and that leaves with its H.", "about": "One reaction of two uncharged molecules in the gas. The first is a precursor for atomic layer or chemical vapour deposition, a fragment of one or the product of its earlier exchanges, and the other a co-reactant, etchant, by-product or radical that it may meet. Such reactions run where doses overlap, and are only analogues of those on a surface. The reaction was listed by rule, so the same pair may react faster in another way, and its molecules may never have been made. Each is taken as a monomer, though some, such as BH3 and many of Al's, dimerise. Formulas show which atoms are joined, and no multiple bonds.", "method": {"program": "PySCF 2.15.1, in Gaussian basis sets with density fitting. Elements beyond Kr have scalar-relativistic core potentials, and lighter ones no relativity.", "search": "The learned potential OrbMol-v2 searched each molecule's shapes, conformers and spins. It sought the path from random guesses with the bonds half made, and by drawing the free molecules together, and followed each saddle down on both sides. Isomers of one complex are taken to interconvert freely.", "structures": "The lowest few forms of each molecule and the lowest path's saddles were relaxed in ωB97X-D3(BJ), in def2-TZVP with def2-SVP on C and H. So were that path's intermediates, and the reactants' complex and the deepest one where the potential binds them by over 34 kJ/mol, in one whole spin. That functional also gave the harmonic vibrations (by finite differences), the dipoles, the Mayer bond orders and the Hirshfeld charges, whose free atoms are spherical, spin-restricted Hartree–Fock ones.", "energies": "Single points on those structures in def2-TZVPD, with no counterpoise correction. ωB97M-V is the main method, and each molecule has the spin that is lowest in it. Open shells are unrestricted, and so is a singlet saddle, pair's complex or molecule with a partly filled d shell, where ωB97X-D3(BJ) finds that lower. Those states were tested for stability only in that functional, from which the others start. The d⁰ molecules of Cr, Ru and Os were tested too, unless a doubt says otherwise, but are taken as open shells only where all four functionals prefer that by 8 kJ/mol or more, since exact exchange favours it. Other singlet molecules are restricted and untested. r²SCAN has no exact exchange, and usually puts barriers too low. Spin–orbit coupling is left out, but for the levels of free O, OH and halogen atoms, which are from separate first-order PBE0 runs in our DFT code.", "thermal_terms": "Ideal gases at 1 bar, of rigid rotors with unscaled harmonic vibrations, each in one conformer. The entropy of modes under about 100 cm⁻¹ is damped by Grimme's formula. All the methods share these terms.", "rates": "Transition-state theory from the free reactants over each saddle, with Eckart's tunnelling. That is in series with their meeting, as hard spheres 5 Å across, and with the products' parting, by detailed balance with such a meeting (or for a single product, with its falling apart at kT/h). They're forward rates, in the limit of high pressure, with any complex in a steady state. An error of 10 kJ/mol changes one eightfold at 300 °C. The shared entropies' error can be tenfold too, and isn't in the spread."}, "known_errors": ["Against measurements on small molecules, ωB97M-V missed three of our five marks. Its reaction enthalpies are off by 7 kJ/mol on average (8%) in 27 cases with no transition metal, which passed, and by 20 (24%) in 14 with one, which missed. Its 16 rates of abstraction are off threefold on average, which passed. Its 12 other rates are off twentyfold, and their changes between like cases by 106%, which missed. The worst are its only two of transition metals: Ti(NMe2)4 with NH3 is ten million times too slow, for no known reason, and Fe(CO)4 with H2, which changes spin, 20,000 times too fast. Its 20 activation energies are off by 7 kJ/mol (42%), which missed. In that order CCSD(T), which lacks that Ti case, is off by 6%, 16%, elevenfold, eightfold and 21%. Four more cases have no calculated rate. Nearly all the rates are of silanes and germanes, and none is of Mo, W, Ru, Rh or Ir, nor of an exchange between centres, a silylation, an addition to an oxo or a transfer of O.", "In 47 random cases with a rate, most of them small, a separate search from other random starts gave one over ten times higher in 1 (2%), by 300,000 times, and over ten times lower in 2.", "DFT refines only the potential's lowest saddle for a stage, unless that fails. "], "molecules": {"SiH(N(CH3)2)3": {"spin": "singlet", "reacting_bonds": ["Si–H 1.49 Å, order 0.97"], "charges_e": ["Si +0.41"], "dipole_D": 1.03, "symmetry_number": 3}, "PH3": {"spin": "singlet", "reacting_bonds": ["H–P 1.42 Å, order 0.98"], "dipole_D": 0.72, "symmetry_number": 3}, "CH3N(CH3)Si(N(CH3)2)(PH2)N(CH3)CH3": {"spin": "singlet", "reacting_bonds": ["Si–P 2.26 Å, order 1.07"], "charges_e": ["Si +0.39"], "dipole_D": 1.76, "symmetry_number": 1}, "H2": {"spin": "singlet", "reacting_bonds": ["H–H 0.76 Å, order 1.00"], "dipole_D": 0.0, "symmetry_number": 2}}, "reaction_enthalpy_at_298_K_kJ_mol": {"ωB97M-V": -6.9, "PW6B95-D3(BJ)": -11.8, "PBE0-D3(BJ)": -14.6, "r²SCAN-D4": -14.6, "range": "7.7 kJ/mol, 64% of their mean size", "signs": "agree"}, "of_which_zero_point_kJ_mol": -10.3, "reaction_entropy_at_298_K_J_mol_K": -30.0, "ωB97M-V_reaction_free_energy_at_1_bar_kJ_mol": {"100 °C": 4.3, "200 °C": 6.7, "300 °C": 8.7, "400 °C": 10.4}, "paths": [{"whole_spin": "singlet", "tries": 176, "path": "The lowest found. A lower one may exist.", "stages": [{"saddle_between": "the reactants' complex and the products' complex, by descents on the potential, whose saddle is like this one", "imaginary_mode_cm-1": "1257i", "enthalpy_over_the_free_reactants_at_298_K_kJ_mol": {"ωB97M-V": 249.2, "PW6B95-D3(BJ)": 231.6, "PBE0-D3(BJ)": 221.4, "r²SCAN-D4": 217.4, "range": "31.8 kJ/mol, 14% of their mean size", "signs": "agree"}, "of_which_zero_point_kJ_mol": 3.4, "entropy_at_298_K_J_mol_K": -160.7, "parting": ["Si–H 1.71 Å, order 0.33", "H–P 1.82 Å, order 0.32"], "forming": ["Si–P 2.67 Å, order 0.50", "H–H 1.01 Å, order 0.38"], "other_bonds_between_the_two": ["Si–H 1.69 Å, order 0.25", "H–P 2.83 Å, order 0.13"], "charge_on_the_first_reactants_atoms_e": 0.12, "structure_Å": "C 0.00 0.00 0.00; H 0.92 -0.12 -0.59; H -0.84 -0.43 -0.58; H 0.10 -0.60 0.92; N -0.24 1.40 0.30; C -1.48 1.60 1.02; H -1.62 2.66 1.28; H -2.36 1.28 0.43; H -1.48 1.02 1.96; Si 0.75 2.63 -0.39; H -0.60 3.65 -0.14; N 2.33 1.99 -0.18; C 2.73 1.21 0.98; H 1.85 0.94 1.58; H 3.42 1.77 1.62; H 3.24 0.28 0.67; C 3.49 2.56 -0.86; H 3.17 3.32 -1.59; H 4.06 1.78 -1.39; H 4.16 3.06 -0.15; N 0.71 3.13 -2.03; C 0.08 4.33 -2.53; H -0.31 4.95 -1.71; H -0.76 4.10 -3.21; H 0.81 4.94 -3.10; C 1.26 2.29 -3.08; H 1.72 1.39 -2.66; H 2.04 2.83 -3.66; H 0.48 1.98 -3.79; P 1.73 4.55 1.19; H 0.74 5.43 1.72; H 1.59 3.62 2.25; H 0.19 4.02 0.38"}]}], "rates": {"°C": [100, 200, 300, 400], "log10_rate_constant_cm3_per_molecule_and_s": {"ωB97M-V": [-49.1, -41.8, -36.9, -33.5], "PW6B95-D3(BJ)": [-46.7, -39.9, -35.3, -32.1], "PBE0-D3(BJ)": [-45.3, -38.7, -34.4, -31.3], "r²SCAN-D4": [-44.7, -38.3, -34.0, -31.0], "range": [4.4, 3.5, 2.9, 2.5]}, "ωB97M-V_log10_chance_per_collision": [-39.8, -32.5, -27.7, -24.2], "ωB97M-V_limited_at_300_°C_by": "a saddle", "ωB97M-V_tunnelling_factor_at_the_highest_saddle": [3.5, 2.0, 1.6, 1.4]}, "run_times": ["search over shapes, conformers and spins, with the learned potential OrbMol-v2, 2 runs (29 to 31 atoms): 83 to 84 s each on 16 vCPUs (AMD EPYC, Intel Xeon).", "ωB97X-D3(BJ) relaxations and vibrations, and single points in four functionals, in PySCF, 2 runs (29 to 31 atoms): 1,733 to 1,951 s each on 16 vCPUs (AMD EPYC).", "search over shapes, conformers and spins, with the learned potential OrbMol-v2, 2 runs (2 to 4 atoms): 12 to 14 s each on 4 vCPUs (Intel Xeon).", "ωB97X-D3(BJ) relaxations and vibrations, and single points in four functionals, in PySCF, 2 runs (2 to 4 atoms): 8 to 21 s each on 4 vCPUs (AMD EPYC).", "search for a reaction's path, with the learned potential OrbMol-v2, 2 runs (33 atoms): 2,555 to 2,834 s each on 16 vCPUs (AMD EPYC).", "ωB97X-D3(BJ) saddle search and vibrations, and single points in four functionals, in PySCF (33 atoms): 3,244 s on 16 vCPUs (AMD EPYC)."]}